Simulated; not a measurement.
{"formula": "Nd4Zr3O12", "space_group": "P-1", "property": "refractive index and optical absorption", "method": {"name": "r²SCAN by independent particles, moved to HSE06's gap, without excitons, local fields, phonons or spin–orbit coupling", "program": "our DFT code", "known_error": "We have no test with 4f electrons held in the core, and in our tests on 54 other crystals with direct gaps over 1.2 eV, it missed the refractive index measured below the gap by 3% on average."}, "notes": ["The 4f electrons of Nd are held in the core, so every transition from or to them is missing, and the real crystal can absorb light below these onsets.", "Coordinates of k are in the reciprocal axes of the conventional cell.", "The remaining notes are on the crystal's structure and ground state.", "Nd is calculated as trivalent, with its 4f electrons held in the core, so their moment and levels are left out. Its PAW file is pslibrary's, regenerated with an added f projector that was set by agreement with VASP.", "The gap in r²SCAN is usually too narrow, but the 4f levels that are left out, above all Pr's and Tb's, can really lie inside a wide gap, and make the real one narrower still."], "caution": "The crystal's structure or ground state is in some doubt; see the notes after the results.", "structure": {"cell": {"a": 6.458, "b": 6.553, "c": 6.779, "alpha": 99.9, "beta": 97.55, "gamma": 100.28}, "sites": [["Nd", "2i", 0.297, 0.1343, 0.6078], ["Nd", "2i", 0.3806, 0.6991, 0.8682], ["Zr", "1a", 0, 0, 0], ["Zr", "2i", 0.1546, 0.5984, 0.3363], ["O", "2i", 0.0032, 0.6845, 0.8666], ["O", "2i", 0.0791, 0.8974, 0.2901], ["O", "2i", 0.1637, 0.4339, 0.5749], ["O", "2i", 0.3087, 0.0605, 0.9402], ["O", "2i", 0.4014, 0.8054, 0.5586], ["O", "2i", 0.4116, 0.584, 0.1853]], "relaxed_in": "r²SCAN", "starting_structure": "a guess, made by putting other elements into another crystal's structure, and relaxing or resizing it with learned potentials"}, "values": {"refractive_index_at_long_wavelengths": 2.01, "electronic_permittivity": 4.03, "refractive_index_at_589_nm": 2.04, "refractive_index_at_589_nm_by_polarisation": {"at 39° from c": 2.02, "at 36° from a": 2.05, "at 28° from b": 2.06}, "birefringence_at_long_wavelengths": 0.038, "birefringence_at_589_nm": 0.041, "abbe_number": 40, "onset_of_direct_absorption_at_1_per_μm_eV": 5.77, "onset_above_band_gap_eV": 0.12, "onset_of_direct_absorption_at_10_per_μm_eV": 6.17, "direct_absorption_at_589_nm_per_μm": 0, "efficiency_of_an_ideal_solar_cell_0.5_μm_thick_by_direct_absorption_percent": 0.0}, "ground_state": {"method": "r²SCAN", "program": "our DFT code", "energy_above_hull_meV_per_atom": 13, "magnetic_order_without_4f_moments": "none"}, "notes_on_the_results": {"notes": ["Every transition is moved up by 1.07 eV, which makes the least direct gap 5.74 eV, as in HSE06. The band gap in HSE06 is 5.65 eV, and without phonons nothing is absorbed between the two.", "The transition across r²SCAN's least direct gap, at a point near k = (−0.48, 0.48, 0.38), is weak: its Kane energy 2|p|²/m is 0.06 eV, as a mean over polarisations. The first transition at that point whose mean Kane energy is 1 eV or more lies 1.38 eV higher.", "The polarisations' onsets lie close together: their spread, from where one reaches 1 per μm to where all do, is 0.05 eV.", "Up to 13 eV, the mean ε₂, smoothed by 0.1 eV, has peaks of 5.4 at 7.4 eV and 6.6 at 9.9 eV.", "The onsets share the error of HSE06's gap. In our tests on crystals other than halides to which it gave 4 to 6 eV, HSE06 missed 14 measured band gaps by 0.4 eV on average, nearly always too narrow, and 28 edges of absorption by as much, either way.", "The remaining notes are on the crystal's structure and ground state.", "Learned potentials relaxed some other structures of this formula and put them higher, and DFT didn't calculate them, so one may still be lower."]}, "run_times": {"this_property": ["Our DFT code, HSE06 single point with band energies (19 atoms, 3×3×3 k-mesh, bands at 10 k-points): 3.4 min on 16 vCPUs (Intel Xeon).", "Our DFT code, r²SCAN single point with independent-particle optics (19 atoms, 64 k-points, 170 bands, k·p interpolation between the k-points): 57 s on 16 vCPUs (Intel Xeon).", "Our DFT code, r²SCAN single point with independent-particle optics (19 atoms, 64 k-points, 1 k-point for the optics, 72 empty bands): 9 s on 16 vCPUs (AMD EPYC).", "Together these used 72 vCPU-minutes."]}}